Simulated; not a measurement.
{"series": "Thermal ALD on Rh(211) from RhCp(CO)2", "what_changes": "the co-reactant", "about": "These values are gathered from the members' own records, and the series may have further members that aren't given here. A pair of members is compared in the methods that have both. The methods disagree on it if two put it in opposite orders, each by more than any stated margin, and it's otherwise too close to tell if one is within that margin. Signs are counted likewise. A percentage is null where the mean size is within the margin. Agreement between methods doesn't show that they're right.", "quantities": [{"quantity": "the lowest temperature at which the film grows, limited or not, in K", "methods_and_checks": ["Our own mean-field simulations of thermal ALD on one face of the film, every 25 °C from 50 to 650 °C, with rate constants from plane-wave DFT: rev-vdW-DF2's structures and vibrations, and each functional's single points. Doses are 10 Pa of the precursor for 2 s and 100 Pa of each co-reactant for 10 s. optB88-vdW is close kin to rev-vdW-DF2, and RPBE has no dispersion, which can give a molecule a false barrier to landing. The model has only the film's own surface and buries free carbon only where a quantity says so, so it can miss the decomposition that ends a real window. It assumes that by-products never return, so that an uphill cycle can run, that a dose of Si or B limits itself, and that just one layer of a compound film can react in a cycle, and mixes freely. It also assumes that H and a co-reactant's own species don't crowd the precursor's, though in DFT's layers they do. Many windows rest on that, so a note gives rev-vdW-DF2's value with shared crowding where it differs. Each cycle has its own list of steps, whose choice can change a carbon-bearing precursor's growth hundreds of times, and decide whether there is any. A full layer can jam, since a step's products need their whole size in it, which can give a false lack of growth. Growth can be very sensitive to those sizes: making one residue 7% smaller cut one cycle's a hundredfold, and giving fragments that differ only in H their own sizes, in place of one, moved some onsets by over 200 K, in several functionals alike. Growth counts as the film's where it's near its composition, the precursor doesn't go on depositing with its residues, and no one foreign solid stays favoured, with over one atom a nm² of its foreign elements on the face, through all the doses (in unlimited growth, the precursor's) of the last cycle, or of most of the last ones where they swing. One usually is after some dose, so a real film may be impure. Growth doesn't count as self-limited where a longer dose of the precursor, or of a co-reactant with Al or Zn, was found to raise the deposit steeply, to several layers. All four functionals put every checked deposition from a halide, a carbonyl or RuO4 too far uphill, by about half of its enthalpy's mean size, so a lack of growth, or etching, may be false even where they agree. This model missed our pass mark against published processes (70% of each outcome right, and temperatures within 50 K, better than guessing their median and 75% in order). So did an earlier version, whose cases guided its changes. It ran at its own doses, on flat faces, and is fitted to no case, but wasn't built blind to any. Growth counted, self-limited or not, at any temperature that the paper tried, unless one foreign solid stayed favoured. The figures are rev-vdW-DF2's. Its new cases are too few for a pass. Of 6 processes that grew the metal, it grew it in 3, but all of those are just old cases with one more dose. In 6 that grew an oxide or a nitride, it grew no metal, but nothing else either. For 7 precursors, its temperatures of decomposition were a mean 219 K from the published ones (42% of the absolute temperature; +162 K with its sign), or 120 K (23%; +40 K) if their carbon can become graphite, against 85 K for guessing their median. Many of the published ones are only upper bounds, and one is disputed. On the old cases, which are no test of the changes, it grew the metal in 19 of the 24 that did (RPBE in 4, and rev-vdW-DF2 in 2 if every adsorbate crowds every other), and wrongly in 3 of the 11 that didn't. It was off by 78 K (16%; +58 K) in 18 lowest reported temperatures of growth, against 47 K for guessing, and by 267 K (50%; +255 K) in 8 of decomposition, or 126 K (24%; +37 K) with graphite, against 86 K. Temperatures outside 50 to 650 °C count as those ends, and without graphite 9 of the 15 precursors didn't decompose below 650 °C. Most of the processes that grew the metal burn the ligands of Ru, Rh or Ir, and none confirms the model's growth from a chloride, or of a silicide or an aluminide. The model also missed our pass mark on published processes for Co, Cu, Ni, Pt, W and four nitrides, with no silicide or aluminide among them. They were listed beforehand, but the model was then changed after runs on closely related cycles, and a few weren't calculated. In rev-vdW-DF2 it grew the metal in 13 of 15 that did (7 if every adsorbate crowds every other, and 4 in RPBE), though two of those were only a Cu precursor's own decomposition. The count stayed at 13 until more of nitrogen's steps were added, which made it 14, but that came after these results had been seen, so the gain is no test. It grew the metal in just 2 of 12 more that had been set aside as poorer tests. It grew a conducting nitride in 2 of 10 that did, and only from 450 °C. Of 28 that gave an oxide, another nitride or nothing, it wrongly grew the conductor in 11 (4 with that crowding), and nothing in 14. With O₂ or O₃ as the only co-reactant, all 12 processes of Co, Cu, Ni and W really gave oxides, but it gave the metal in 7. It was off by a mean 122 K (23% of the absolute temperature; +89 K with its sign) in 11 lowest reported temperatures of growth, most of all on the nitrides, against 79 K for guessing their median. In 11 temperatures of decomposition, many only bounds and none on Cu or Ni, it was off by 264 K (51%; +264 K), or 135 K (26%; +84 K) with graphite, against 66 K. Those figures count as 650 °C the 2 that didn't grow below that, and the 7 that didn't decompose (1 with graphite)."], "members": [{"member": "CH3OH", "note": "None up to 923 K in rev-vdW-DF2, r²SCAN+rVV10, optB88-vdW and RPBE. The cycles already deposit from 773 K in rev-vdW-DF2 (solid C), 773 K in r²SCAN+rVV10 (solid C) and 673 K in optB88-vdW (solid C), and only the favouring of that solid keeps this from counting. How much of it would form wasn't calculated. In the model all sites are alike, and each fragment and top has the best place that was found, so on this face every site can act as the step's edge, and the terraces have no paths of their own. As the precursor lands, a ligand already lets go of much of its hold on the metal, so its binding includes that, and its first barriers aren't those of the whole molecule. Whether a search finds such a form is partly chance, and can make similar precursors' binding differ by over 2 eV. The precursor's carbon has no sink in the model's main runs, so any that stays shuts the face, and limits the growth by assumption. A lack of deposition by the precursor alone, or a window's upper end, is therefore no sign that it's stable. In the other limit, if its carbon can also become graphite with no barrier, which may be too easy, the precursor alone first goes on depositing at 350 °C in rev-vdW-DF2. Only bare C atoms and chains become graphite, so any other fragments can jam the face, and delay that by over 100 K."}, {"member": "H2", "note": "Perhaps lower in RPBE. With shared crowding, 323 K. The cycles already deposit from 548 K in rev-vdW-DF2 (solid C) and 523 K in optB88-vdW (solid C), and only the favouring of that solid keeps this from counting. How much of it would form wasn't calculated. At 350 °C rev-vdW-DF2 favours solid C after RhCp(CO)2, by 1.16 eV an atom. The model keeps such atoms on top, for another dose to remove, so a real film may be less pure, or that solid. In the model all sites are alike, and each fragment and top has the best place that was found, so on this face every site can act as the step's edge, and the terraces have no paths of their own. As the precursor lands, a ligand already lets go of much of its hold on the metal, so its binding includes that, and its first barriers aren't those of the whole molecule. Whether a search finds such a form is partly chance, and can make similar precursors' binding differ by over 2 eV. The precursor's carbon has no sink in the model's main runs, so any that stays shuts the face, and limits the growth by assumption. A lack of deposition by the precursor alone, or a window's upper end, is therefore no sign that it's stable. In the other limit, if its carbon can also become graphite with no barrier, which may be too easy, the precursor alone first goes on depositing at 350 °C in rev-vdW-DF2. Only bare C atoms and chains become graphite, so any other fragments can jam the face, and delay that by over 100 K. At 325 °C in r²SCAN+rVV10 the cycles don't settle, but swing, and their mean is given. Such swings need the model's uniform layer, and may not be real.", "rev-vdW-DF2": 573.0, "r²SCAN+rVV10": 548.0, "optB88-vdW": 573.0, "RPBE": 323.0}, {"member": "H2O", "note": "With shared crowding, none. The cycles already deposit from 523 K in RPBE (solid C), and only the favouring of that solid keeps this from counting. How much of it would form wasn't calculated. At 325 °C rev-vdW-DF2 favours solid C after RhCp(CO)2, by 0.86 eV an atom. The model keeps such atoms on top, for another dose to remove, so a real film may be less pure, or that solid. In the model all sites are alike, and each fragment and top has the best place that was found, so on this face every site can act as the step's edge, and the terraces have no paths of their own. As the precursor lands, a ligand already lets go of much of its hold on the metal, so its binding includes that, and its first barriers aren't those of the whole molecule. Whether a search finds such a form is partly chance, and can make similar precursors' binding differ by over 2 eV. The precursor's carbon has no sink in the model's main runs, so any that stays shuts the face, and limits the growth by assumption. A lack of deposition by the precursor alone, or a window's upper end, is therefore no sign that it's stable. In the other limit, if its carbon can also become graphite with no barrier, which may be too easy, the precursor alone first goes on depositing at 350 °C in rev-vdW-DF2. Only bare C atoms and chains become graphite, so any other fragments can jam the face, and delay that by over 100 K.", "rev-vdW-DF2": 498.0, "r²SCAN+rVV10": 523.0, "optB88-vdW": 498.0, "RPBE": 573.0}, {"member": "HCOOH", "note": "With shared crowding, none. The cycles already deposit from 673 K in rev-vdW-DF2 (solid C), 598 K in r²SCAN+rVV10 (solid C), 573 K in optB88-vdW (solid C) and 798 K in RPBE (solid C), and only the favouring of that solid keeps this from counting. How much of it would form wasn't calculated. In the model all sites are alike, and each fragment and top has the best place that was found, so on this face every site can act as the step's edge, and the terraces have no paths of their own. As the precursor lands, a ligand already lets go of much of its hold on the metal, so its binding includes that, and its first barriers aren't those of the whole molecule. Whether a search finds such a form is partly chance, and can make similar precursors' binding differ by over 2 eV. The precursor's carbon has no sink in the model's main runs, so any that stays shuts the face, and limits the growth by assumption. A lack of deposition by the precursor alone, or a window's upper end, is therefore no sign that it's stable. In the other limit, if its carbon can also become graphite with no barrier, which may be too easy, the precursor alone first goes on depositing at 350 °C in rev-vdW-DF2. Only bare C atoms and chains become graphite, so any other fragments can jam the face, and delay that by over 100 K.", "rev-vdW-DF2": 698.0, "r²SCAN+rVV10": 648.0, "optB88-vdW": 648.0, "RPBE": 898.0}, {"member": "N2H4", "note": "With shared crowding, 698 K. The cycles already deposit from 573 K in rev-vdW-DF2 (solid C), 573 K in r²SCAN+rVV10 (solid C), 548 K in optB88-vdW (solid C) and 548 K in RPBE (solid C), and only the favouring of that solid keeps this from counting. How much of it would form wasn't calculated. At 375 °C rev-vdW-DF2 favours solid C after RhCp(CO)2, by 1.15 eV an atom. The model keeps such atoms on top, for another dose to remove, so a real film may be less pure, or that solid. In the model all sites are alike, and each fragment and top has the best place that was found, so on this face every site can act as the step's edge, and the terraces have no paths of their own. As the precursor lands, a ligand already lets go of much of its hold on the metal, so its binding includes that, and its first barriers aren't those of the whole molecule. Whether a search finds such a form is partly chance, and can make similar precursors' binding differ by over 2 eV. The precursor's carbon has no sink in the model's main runs, so any that stays shuts the face, and limits the growth by assumption. A lack of deposition by the precursor alone, or a window's upper end, is therefore no sign that it's stable. In the other limit, if its carbon can also become graphite with no barrier, which may be too easy, the precursor alone first goes on depositing at 350 °C in rev-vdW-DF2. Only bare C atoms and chains become graphite, so any other fragments can jam the face, and delay that by over 100 K.", "rev-vdW-DF2": 623.0, "r²SCAN+rVV10": 623.0, "optB88-vdW": 598.0, "RPBE": 573.0}, {"member": "NH3", "note": "With shared crowding, none. The cycles already deposit from 573 K in RPBE (solid C), and only the favouring of that solid keeps this from counting. How much of it would form wasn't calculated. At 400 °C rev-vdW-DF2 favours solid C after RhCp(CO)2, by 1.15 eV an atom. The model keeps such atoms on top, for another dose to remove, so a real film may be less pure, or that solid. In the model all sites are alike, and each fragment and top has the best place that was found, so on this face every site can act as the step's edge, and the terraces have no paths of their own. As the precursor lands, a ligand already lets go of much of its hold on the metal, so its binding includes that, and its first barriers aren't those of the whole molecule. Whether a search finds such a form is partly chance, and can make similar precursors' binding differ by over 2 eV. The precursor's carbon has no sink in the model's main runs, so any that stays shuts the face, and limits the growth by assumption. A lack of deposition by the precursor alone, or a window's upper end, is therefore no sign that it's stable. In the other limit, if its carbon can also become graphite with no barrier, which may be too easy, the precursor alone first goes on depositing at 350 °C in rev-vdW-DF2. Only bare C atoms and chains become graphite, so any other fragments can jam the face, and delay that by over 100 K. At 325 °C in RPBE the cycles don't settle, but swing, and their mean is given. Such swings need the model's uniform layer, and may not be real.", "rev-vdW-DF2": 648.0, "r²SCAN+rVV10": 673.0, "optB88-vdW": 648.0, "RPBE": 623.0}, {"member": "O2", "note": "With shared crowding, 623 K. The cycles already deposit from 423 K in rev-vdW-DF2 (solid RhO2), 448 K in r²SCAN+rVV10 (solid Rh2O3), 448 K in optB88-vdW (solid RhO2) and 398 K in RPBE (solid C), and only the favouring of that solid keeps this from counting. How much of it would form wasn't calculated. At 300 °C rev-vdW-DF2 favours solid C after RhCp(CO)2, by 1.30 eV an atom; and RhO2 after O2, by 0.44 eV an atom. The model keeps such atoms on top, for another dose to remove, so a real film may be less pure, or that solid. In the model all sites are alike, and each fragment and top has the best place that was found, so on this face every site can act as the step's edge, and the terraces have no paths of their own. As the precursor lands, a ligand already lets go of much of its hold on the metal, so its binding includes that, and its first barriers aren't those of the whole molecule. Whether a search finds such a form is partly chance, and can make similar precursors' binding differ by over 2 eV. The precursor's carbon has no sink in the model's main runs, so any that stays shuts the face, and limits the growth by assumption. A lack of deposition by the precursor alone, or a window's upper end, is therefore no sign that it's stable. In the other limit, if its carbon can also become graphite with no barrier, which may be too easy, the precursor alone first goes on depositing at 350 °C in rev-vdW-DF2. Only bare C atoms and chains become graphite, so any other fragments can jam the face, and delay that by over 100 K. RhO2 leaves as fast as its vapour pressure in the model allows at 350 to 425 °C in RPBE. That rate is an upper bound, and the pressure can be several powers of ten off, so any etching, onset or end of growth there is unsure. In rev-vdW-DF2 at 50 to 75 and 325 to 650 °C the cycles leave over 1.5 units of adsorbed oxide on each nm². It's crowded by its footprint, a rough rule on which the growth can depend strongly. Near or below the simulated amounts of O*, DFT's layers rebuild the face or react, so their saturation is unsure, and a real face may go on reacting.", "rev-vdW-DF2": 473.0, "r²SCAN+rVV10": 473.0, "optB88-vdW": 473.0, "RPBE": 473.0}, {"member": "O2 and then H2", "note": "With shared crowding, 323 K. At 275 °C rev-vdW-DF2 favours solid C after RhCp(CO)2, by 1.45 eV an atom; and RhO2 after O2, by 0.46 eV an atom. The model keeps such atoms on top, for another dose to remove, so a real film may be less pure, or that solid. In the model all sites are alike, and each fragment and top has the best place that was found, so on this face every site can act as the step's edge, and the terraces have no paths of their own. As the precursor lands, a ligand already lets go of much of its hold on the metal, so its binding includes that, and its first barriers aren't those of the whole molecule. Whether a search finds such a form is partly chance, and can make similar precursors' binding differ by over 2 eV. The precursor's carbon has no sink in the model's main runs, so any that stays shuts the face, and limits the growth by assumption. A lack of deposition by the precursor alone, or a window's upper end, is therefore no sign that it's stable. In the other limit, if its carbon can also become graphite with no barrier, which may be too easy, the precursor alone first goes on depositing at 350 °C in rev-vdW-DF2. Only bare C atoms and chains become graphite, so any other fragments can jam the face, and delay that by over 100 K. RhO2 leaves as fast as its vapour pressure in the model allows at 350 to 425 °C in RPBE. That rate is an upper bound, and the pressure can be several powers of ten off, so any etching, onset or end of growth there is unsure. At 50 °C in RPBE the cycles don't settle, but swing, and their mean is given. Such swings need the model's uniform layer, and may not be real. Near or below the simulated amounts of O*, DFT's layers rebuild the face or react, so their saturation is unsure, and a real face may go on reacting.", "rev-vdW-DF2": 423.0, "r²SCAN+rVV10": 423.0, "optB88-vdW": 448.0, "RPBE": 398.0}, {"member": "O3", "note": "With shared crowding, 623 K. The cycles already deposit from 423 K in rev-vdW-DF2 (solid RhO2) and 448 K in r²SCAN+rVV10 (solid RhO2), and only the favouring of that solid keeps this from counting. How much of it would form wasn't calculated. At 300 °C rev-vdW-DF2 favours solid C after RhCp(CO)2, by 1.30 eV an atom; and RhO2 after O3, by 0.99 eV an atom. The model keeps such atoms on top, for another dose to remove, so a real film may be less pure, or that solid. In the model all sites are alike, and each fragment and top has the best place that was found, so on this face every site can act as the step's edge, and the terraces have no paths of their own. As the precursor lands, a ligand already lets go of much of its hold on the metal, so its binding includes that, and its first barriers aren't those of the whole molecule. Whether a search finds such a form is partly chance, and can make similar precursors' binding differ by over 2 eV. The precursor's carbon has no sink in the model's main runs, so any that stays shuts the face, and limits the growth by assumption. A lack of deposition by the precursor alone, or a window's upper end, is therefore no sign that it's stable. In the other limit, if its carbon can also become graphite with no barrier, which may be too easy, the precursor alone first goes on depositing at 350 °C in rev-vdW-DF2. Only bare C atoms and chains become graphite, so any other fragments can jam the face, and delay that by over 100 K. RhO2 leaves as fast as its vapour pressure in the model allows at 375 to 650 °C in RPBE. That rate is an upper bound, and the pressure can be several powers of ten off, so any etching, onset or end of growth there is unsure. In rev-vdW-DF2 at 50 to 225 and 325 to 650 °C the cycles leave over 1.5 units of adsorbed oxide on each nm². It's crowded by its footprint, a rough rule on which the growth can depend strongly. Near or below the simulated amounts of O*, DFT's layers rebuild the face or react, so their saturation is unsure, and a real face may go on reacting.", "rev-vdW-DF2": 448.0, "r²SCAN+rVV10": 473.0, "optB88-vdW": 448.0, "RPBE": 498.0}, {"member": "O3 and then H2", "note": "Perhaps lower in RPBE. With shared crowding, 498 K. At 275 °C rev-vdW-DF2 favours solid C after RhCp(CO)2, by 1.45 eV an atom; and RhO2 after O3, by 1.03 eV an atom. The model keeps such atoms on top, for another dose to remove, so a real film may be less pure, or that solid. In the model all sites are alike, and each fragment and top has the best place that was found, so on this face every site can act as the step's edge, and the terraces have no paths of their own. As the precursor lands, a ligand already lets go of much of its hold on the metal, so its binding includes that, and its first barriers aren't those of the whole molecule. Whether a search finds such a form is partly chance, and can make similar precursors' binding differ by over 2 eV. The precursor's carbon has no sink in the model's main runs, so any that stays shuts the face, and limits the growth by assumption. A lack of deposition by the precursor alone, or a window's upper end, is therefore no sign that it's stable. In the other limit, if its carbon can also become graphite with no barrier, which may be too easy, the precursor alone first goes on depositing at 350 °C in rev-vdW-DF2. Only bare C atoms and chains become graphite, so any other fragments can jam the face, and delay that by over 100 K. RhO2 leaves as fast as its vapour pressure in the model allows at 375 to 650 °C in RPBE. That rate is an upper bound, and the pressure can be several powers of ten off, so any etching, onset or end of growth there is unsure. At 200 °C in optB88-vdW the cycles don't settle, but swing, and their mean is given. Such swings need the model's uniform layer, and may not be real. Near or below the simulated amounts of O*, DFT's layers rebuild the face or react, so their saturation is unsure, and a real face may go on reacting.", "rev-vdW-DF2": 423.0, "r²SCAN+rVV10": 423.0, "optB88-vdW": 423.0, "RPBE": 323.0}], "agreement": {"margin": 25.0, "all methods but RPBE": {"on_each_member's_sign": {"agree": 9, "disagree": 0}, "on_each_pair's_order": {"agree": 25, "disagree": 0, "too_close_to_tell": 11}}, "all methods": {"on_each_member's_sign": {"agree": 9, "disagree": 0}, "on_each_pair's_order": {"agree": 20, "disagree": 4, "too_close_to_tell": 12}}, "r²SCAN+rVV10 against rev-vdW-DF2": {"on_each_member's_sign": {"agree": 9, "disagree": 0}, "on_each_pair's_order": {"agree": 27, "disagree": 0, "too_close_to_tell": 9}, "mean_difference": 0.0, "mean_absolute_difference_as_percent_of_the_mean_size": 3.1, "mean_absolute_difference_in_changes_between_members_as_percent_of_their_mean_size": 22.5}, "optB88-vdW against rev-vdW-DF2": {"on_each_member's_sign": {"agree": 9, "disagree": 0}, "on_each_pair's_order": {"agree": 27, "disagree": 0, "too_close_to_tell": 9}, "mean_difference": -5.56, "mean_absolute_difference_as_percent_of_the_mean_size": 2.1, "mean_absolute_difference_in_changes_between_members_as_percent_of_their_mean_size": 16.9}, "RPBE against rev-vdW-DF2": {"on_each_member's_sign": {"agree": 9, "disagree": 0}, "on_each_pair's_order": {"agree": 24, "disagree": 4, "too_close_to_tell": 8}, "mean_difference": -13.9, "mean_absolute_difference_as_percent_of_the_mean_size": 16.1, "mean_absolute_difference_in_changes_between_members_as_percent_of_their_mean_size": 114.6}}}, {"quantity": "the width of the film's window of self-limited growth up to 400 °C, in K (25 for each temperature in it)", "methods_and_checks": ["Our own mean-field simulations of thermal ALD on one face of the film, every 25 °C from 50 to 650 °C, with rate constants from plane-wave DFT: rev-vdW-DF2's structures and vibrations, and each functional's single points. Doses are 10 Pa of the precursor for 2 s and 100 Pa of each co-reactant for 10 s. optB88-vdW is close kin to rev-vdW-DF2, and RPBE has no dispersion, which can give a molecule a false barrier to landing. The model has only the film's own surface and buries free carbon only where a quantity says so, so it can miss the decomposition that ends a real window. It assumes that by-products never return, so that an uphill cycle can run, that a dose of Si or B limits itself, and that just one layer of a compound film can react in a cycle, and mixes freely. It also assumes that H and a co-reactant's own species don't crowd the precursor's, though in DFT's layers they do. Many windows rest on that, so a note gives rev-vdW-DF2's value with shared crowding where it differs. Each cycle has its own list of steps, whose choice can change a carbon-bearing precursor's growth hundreds of times, and decide whether there is any. A full layer can jam, since a step's products need their whole size in it, which can give a false lack of growth. Growth can be very sensitive to those sizes: making one residue 7% smaller cut one cycle's a hundredfold, and giving fragments that differ only in H their own sizes, in place of one, moved some onsets by over 200 K, in several functionals alike. Growth counts as the film's where it's near its composition, the precursor doesn't go on depositing with its residues, and no one foreign solid stays favoured, with over one atom a nm² of its foreign elements on the face, through all the doses (in unlimited growth, the precursor's) of the last cycle, or of most of the last ones where they swing. One usually is after some dose, so a real film may be impure. Growth doesn't count as self-limited where a longer dose of the precursor, or of a co-reactant with Al or Zn, was found to raise the deposit steeply, to several layers. All four functionals put every checked deposition from a halide, a carbonyl or RuO4 too far uphill, by about half of its enthalpy's mean size, so a lack of growth, or etching, may be false even where they agree. This model missed our pass mark against published processes (70% of each outcome right, and temperatures within 50 K, better than guessing their median and 75% in order). So did an earlier version, whose cases guided its changes. It ran at its own doses, on flat faces, and is fitted to no case, but wasn't built blind to any. Growth counted, self-limited or not, at any temperature that the paper tried, unless one foreign solid stayed favoured. The figures are rev-vdW-DF2's. Its new cases are too few for a pass. Of 6 processes that grew the metal, it grew it in 3, but all of those are just old cases with one more dose. In 6 that grew an oxide or a nitride, it grew no metal, but nothing else either. For 7 precursors, its temperatures of decomposition were a mean 219 K from the published ones (42% of the absolute temperature; +162 K with its sign), or 120 K (23%; +40 K) if their carbon can become graphite, against 85 K for guessing their median. Many of the published ones are only upper bounds, and one is disputed. On the old cases, which are no test of the changes, it grew the metal in 19 of the 24 that did (RPBE in 4, and rev-vdW-DF2 in 2 if every adsorbate crowds every other), and wrongly in 3 of the 11 that didn't. It was off by 78 K (16%; +58 K) in 18 lowest reported temperatures of growth, against 47 K for guessing, and by 267 K (50%; +255 K) in 8 of decomposition, or 126 K (24%; +37 K) with graphite, against 86 K. Temperatures outside 50 to 650 °C count as those ends, and without graphite 9 of the 15 precursors didn't decompose below 650 °C. Most of the processes that grew the metal burn the ligands of Ru, Rh or Ir, and none confirms the model's growth from a chloride, or of a silicide or an aluminide. The model also missed our pass mark on published processes for Co, Cu, Ni, Pt, W and four nitrides, with no silicide or aluminide among them. They were listed beforehand, but the model was then changed after runs on closely related cycles, and a few weren't calculated. In rev-vdW-DF2 it grew the metal in 13 of 15 that did (7 if every adsorbate crowds every other, and 4 in RPBE), though two of those were only a Cu precursor's own decomposition. The count stayed at 13 until more of nitrogen's steps were added, which made it 14, but that came after these results had been seen, so the gain is no test. It grew the metal in just 2 of 12 more that had been set aside as poorer tests. It grew a conducting nitride in 2 of 10 that did, and only from 450 °C. Of 28 that gave an oxide, another nitride or nothing, it wrongly grew the conductor in 11 (4 with that crowding), and nothing in 14. With O₂ or O₃ as the only co-reactant, all 12 processes of Co, Cu, Ni and W really gave oxides, but it gave the metal in 7. It was off by a mean 122 K (23% of the absolute temperature; +89 K with its sign) in 11 lowest reported temperatures of growth, most of all on the nitrides, against 79 K for guessing their median. In 11 temperatures of decomposition, many only bounds and none on Cu or Ni, it was off by 264 K (51%; +264 K), or 135 K (26%; +84 K) with graphite, against 66 K. Those figures count as 650 °C the 2 that didn't grow below that, and the 7 that didn't decompose (1 with graphite)."], "members": [{"member": "CH3OH", "note": "In the model all sites are alike, and each fragment and top has the best place that was found, so on this face every site can act as the step's edge, and the terraces have no paths of their own. As the precursor lands, a ligand already lets go of much of its hold on the metal, so its binding includes that, and its first barriers aren't those of the whole molecule. Whether a search finds such a form is partly chance, and can make similar precursors' binding differ by over 2 eV. The precursor's carbon has no sink in the model's main runs, so any that stays shuts the face, and limits the growth by assumption. A lack of deposition by the precursor alone, or a window's upper end, is therefore no sign that it's stable. In the other limit, if its carbon can also become graphite with no barrier, which may be too easy, the precursor alone first goes on depositing at 350 °C in rev-vdW-DF2. Only bare C atoms and chains become graphite, so any other fragments can jam the face, and delay that by over 100 K.", "rev-vdW-DF2": 0.0, "r²SCAN+rVV10": 0.0, "optB88-vdW": 0.0, "RPBE": 0.0}, {"member": "H2", "note": "With shared crowding, 25 K. The precursor's own deposition leaves 50 K of rev-vdW-DF2's window if its carbon can also become graphite with no barrier. At 350 °C rev-vdW-DF2 favours solid C after RhCp(CO)2, by 1.16 eV an atom. The model keeps such atoms on top, for another dose to remove, so a real film may be less pure, or that solid. In the model all sites are alike, and each fragment and top has the best place that was found, so on this face every site can act as the step's edge, and the terraces have no paths of their own. As the precursor lands, a ligand already lets go of much of its hold on the metal, so its binding includes that, and its first barriers aren't those of the whole molecule. Whether a search finds such a form is partly chance, and can make similar precursors' binding differ by over 2 eV. The precursor's carbon has no sink in the model's main runs, so any that stays shuts the face, and limits the growth by assumption. A lack of deposition by the precursor alone, or a window's upper end, is therefore no sign that it's stable. In the other limit, if its carbon can also become graphite with no barrier, which may be too easy, the precursor alone first goes on depositing at 350 °C in rev-vdW-DF2. Only bare C atoms and chains become graphite, so any other fragments can jam the face, and delay that by over 100 K. At 325 °C in r²SCAN+rVV10 the cycles don't settle, but swing, and their mean is given. Such swings need the model's uniform layer, and may not be real.", "rev-vdW-DF2": 125.0, "r²SCAN+rVV10": 150.0, "optB88-vdW": 125.0, "RPBE": 250.0}, {"member": "H2O", "note": "With shared crowding, 0 K. The precursor's own deposition leaves 125 K of rev-vdW-DF2's window if its carbon can also become graphite with no barrier. At 325 °C rev-vdW-DF2 favours solid C after RhCp(CO)2, by 0.86 eV an atom. The model keeps such atoms on top, for another dose to remove, so a real film may be less pure, or that solid. In the model all sites are alike, and each fragment and top has the best place that was found, so on this face every site can act as the step's edge, and the terraces have no paths of their own. As the precursor lands, a ligand already lets go of much of its hold on the metal, so its binding includes that, and its first barriers aren't those of the whole molecule. Whether a search finds such a form is partly chance, and can make similar precursors' binding differ by over 2 eV. The precursor's carbon has no sink in the model's main runs, so any that stays shuts the face, and limits the growth by assumption. A lack of deposition by the precursor alone, or a window's upper end, is therefore no sign that it's stable. In the other limit, if its carbon can also become graphite with no barrier, which may be too easy, the precursor alone first goes on depositing at 350 °C in rev-vdW-DF2. Only bare C atoms and chains become graphite, so any other fragments can jam the face, and delay that by over 100 K.", "rev-vdW-DF2": 200.0, "r²SCAN+rVV10": 175.0, "optB88-vdW": 200.0, "RPBE": 125.0}, {"member": "HCOOH", "note": "In the model all sites are alike, and each fragment and top has the best place that was found, so on this face every site can act as the step's edge, and the terraces have no paths of their own. As the precursor lands, a ligand already lets go of much of its hold on the metal, so its binding includes that, and its first barriers aren't those of the whole molecule. Whether a search finds such a form is partly chance, and can make similar precursors' binding differ by over 2 eV. The precursor's carbon has no sink in the model's main runs, so any that stays shuts the face, and limits the growth by assumption. A lack of deposition by the precursor alone, or a window's upper end, is therefore no sign that it's stable. In the other limit, if its carbon can also become graphite with no barrier, which may be too easy, the precursor alone first goes on depositing at 350 °C in rev-vdW-DF2. Only bare C atoms and chains become graphite, so any other fragments can jam the face, and delay that by over 100 K.", "rev-vdW-DF2": 0.0, "r²SCAN+rVV10": 50.0, "optB88-vdW": 50.0, "RPBE": 0.0}, {"member": "N2H4", "note": "With shared crowding, 0 K. The precursor's own deposition leaves 0 K of rev-vdW-DF2's window if its carbon can also become graphite with no barrier. At 375 °C rev-vdW-DF2 favours solid C after RhCp(CO)2, by 1.15 eV an atom. The model keeps such atoms on top, for another dose to remove, so a real film may be less pure, or that solid. In the model all sites are alike, and each fragment and top has the best place that was found, so on this face every site can act as the step's edge, and the terraces have no paths of their own. As the precursor lands, a ligand already lets go of much of its hold on the metal, so its binding includes that, and its first barriers aren't those of the whole molecule. Whether a search finds such a form is partly chance, and can make similar precursors' binding differ by over 2 eV. The precursor's carbon has no sink in the model's main runs, so any that stays shuts the face, and limits the growth by assumption. A lack of deposition by the precursor alone, or a window's upper end, is therefore no sign that it's stable. In the other limit, if its carbon can also become graphite with no barrier, which may be too easy, the precursor alone first goes on depositing at 350 °C in rev-vdW-DF2. Only bare C atoms and chains become graphite, so any other fragments can jam the face, and delay that by over 100 K.", "rev-vdW-DF2": 75.0, "r²SCAN+rVV10": 75.0, "optB88-vdW": 100.0, "RPBE": 125.0}, {"member": "NH3", "note": "With shared crowding, 0 K. The precursor's own deposition leaves 0 K of rev-vdW-DF2's window if its carbon can also become graphite with no barrier. At 400 °C rev-vdW-DF2 favours solid C after RhCp(CO)2, by 1.15 eV an atom. The model keeps such atoms on top, for another dose to remove, so a real film may be less pure, or that solid. In the model all sites are alike, and each fragment and top has the best place that was found, so on this face every site can act as the step's edge, and the terraces have no paths of their own. As the precursor lands, a ligand already lets go of much of its hold on the metal, so its binding includes that, and its first barriers aren't those of the whole molecule. Whether a search finds such a form is partly chance, and can make similar precursors' binding differ by over 2 eV. The precursor's carbon has no sink in the model's main runs, so any that stays shuts the face, and limits the growth by assumption. A lack of deposition by the precursor alone, or a window's upper end, is therefore no sign that it's stable. In the other limit, if its carbon can also become graphite with no barrier, which may be too easy, the precursor alone first goes on depositing at 350 °C in rev-vdW-DF2. Only bare C atoms and chains become graphite, so any other fragments can jam the face, and delay that by over 100 K. At 325 °C in RPBE the cycles don't settle, but swing, and their mean is given. Such swings need the model's uniform layer, and may not be real.", "rev-vdW-DF2": 50.0, "r²SCAN+rVV10": 25.0, "optB88-vdW": 50.0, "RPBE": 75.0}, {"member": "O2", "note": "With shared crowding, 75 K. The precursor's own deposition leaves 150 K of rev-vdW-DF2's window if its carbon can also become graphite with no barrier. At 300 °C rev-vdW-DF2 favours solid C after RhCp(CO)2, by 1.30 eV an atom; and RhO2 after O2, by 0.44 eV an atom. The model keeps such atoms on top, for another dose to remove, so a real film may be less pure, or that solid. In the model all sites are alike, and each fragment and top has the best place that was found, so on this face every site can act as the step's edge, and the terraces have no paths of their own. As the precursor lands, a ligand already lets go of much of its hold on the metal, so its binding includes that, and its first barriers aren't those of the whole molecule. Whether a search finds such a form is partly chance, and can make similar precursors' binding differ by over 2 eV. The precursor's carbon has no sink in the model's main runs, so any that stays shuts the face, and limits the growth by assumption. A lack of deposition by the precursor alone, or a window's upper end, is therefore no sign that it's stable. In the other limit, if its carbon can also become graphite with no barrier, which may be too easy, the precursor alone first goes on depositing at 350 °C in rev-vdW-DF2. Only bare C atoms and chains become graphite, so any other fragments can jam the face, and delay that by over 100 K. RhO2 leaves as fast as its vapour pressure in the model allows at 350 to 425 °C in RPBE. That rate is an upper bound, and the pressure can be several powers of ten off, so any etching, onset or end of growth there is unsure. In rev-vdW-DF2 at 50 to 75 and 325 to 650 °C the cycles leave over 1.5 units of adsorbed oxide on each nm². It's crowded by its footprint, a rough rule on which the growth can depend strongly. Near or below the simulated amounts of O*, DFT's layers rebuild the face or react, so their saturation is unsure, and a real face may go on reacting.", "rev-vdW-DF2": 225.0, "r²SCAN+rVV10": 225.0, "optB88-vdW": 225.0, "RPBE": 225.0}, {"member": "O2 and then H2", "note": "With shared crowding, 200 K. The precursor's own deposition leaves 200 K of rev-vdW-DF2's window if its carbon can also become graphite with no barrier. At 275 °C rev-vdW-DF2 favours solid C after RhCp(CO)2, by 1.45 eV an atom; and RhO2 after O2, by 0.46 eV an atom. The model keeps such atoms on top, for another dose to remove, so a real film may be less pure, or that solid. In the model all sites are alike, and each fragment and top has the best place that was found, so on this face every site can act as the step's edge, and the terraces have no paths of their own. As the precursor lands, a ligand already lets go of much of its hold on the metal, so its binding includes that, and its first barriers aren't those of the whole molecule. Whether a search finds such a form is partly chance, and can make similar precursors' binding differ by over 2 eV. The precursor's carbon has no sink in the model's main runs, so any that stays shuts the face, and limits the growth by assumption. A lack of deposition by the precursor alone, or a window's upper end, is therefore no sign that it's stable. In the other limit, if its carbon can also become graphite with no barrier, which may be too easy, the precursor alone first goes on depositing at 350 °C in rev-vdW-DF2. Only bare C atoms and chains become graphite, so any other fragments can jam the face, and delay that by over 100 K. RhO2 leaves as fast as its vapour pressure in the model allows at 350 to 425 °C in RPBE. That rate is an upper bound, and the pressure can be several powers of ten off, so any etching, onset or end of growth there is unsure. At 50 °C in RPBE the cycles don't settle, but swing, and their mean is given. Such swings need the model's uniform layer, and may not be real. Near or below the simulated amounts of O*, DFT's layers rebuild the face or react, so their saturation is unsure, and a real face may go on reacting.", "rev-vdW-DF2": 275.0, "r²SCAN+rVV10": 275.0, "optB88-vdW": 250.0, "RPBE": 300.0}, {"member": "O3", "note": "With shared crowding, 50 K. The precursor's own deposition leaves 175 K of rev-vdW-DF2's window if its carbon can also become graphite with no barrier. At 300 °C rev-vdW-DF2 favours solid C after RhCp(CO)2, by 1.30 eV an atom; and RhO2 after O3, by 0.99 eV an atom. The model keeps such atoms on top, for another dose to remove, so a real film may be less pure, or that solid. In the model all sites are alike, and each fragment and top has the best place that was found, so on this face every site can act as the step's edge, and the terraces have no paths of their own. As the precursor lands, a ligand already lets go of much of its hold on the metal, so its binding includes that, and its first barriers aren't those of the whole molecule. Whether a search finds such a form is partly chance, and can make similar precursors' binding differ by over 2 eV. The precursor's carbon has no sink in the model's main runs, so any that stays shuts the face, and limits the growth by assumption. A lack of deposition by the precursor alone, or a window's upper end, is therefore no sign that it's stable. In the other limit, if its carbon can also become graphite with no barrier, which may be too easy, the precursor alone first goes on depositing at 350 °C in rev-vdW-DF2. Only bare C atoms and chains become graphite, so any other fragments can jam the face, and delay that by over 100 K. RhO2 leaves as fast as its vapour pressure in the model allows at 375 to 650 °C in RPBE. That rate is an upper bound, and the pressure can be several powers of ten off, so any etching, onset or end of growth there is unsure. In rev-vdW-DF2 at 50 to 225 and 325 to 650 °C the cycles leave over 1.5 units of adsorbed oxide on each nm². It's crowded by its footprint, a rough rule on which the growth can depend strongly. Near or below the simulated amounts of O*, DFT's layers rebuild the face or react, so their saturation is unsure, and a real face may go on reacting.", "rev-vdW-DF2": 250.0, "r²SCAN+rVV10": 225.0, "optB88-vdW": 250.0, "RPBE": 200.0}, {"member": "O3 and then H2", "note": "With shared crowding, 200 K. The precursor's own deposition leaves 200 K of rev-vdW-DF2's window if its carbon can also become graphite with no barrier. At 275 °C rev-vdW-DF2 favours solid C after RhCp(CO)2, by 1.45 eV an atom; and RhO2 after O3, by 1.03 eV an atom. The model keeps such atoms on top, for another dose to remove, so a real film may be less pure, or that solid. In the model all sites are alike, and each fragment and top has the best place that was found, so on this face every site can act as the step's edge, and the terraces have no paths of their own. As the precursor lands, a ligand already lets go of much of its hold on the metal, so its binding includes that, and its first barriers aren't those of the whole molecule. Whether a search finds such a form is partly chance, and can make similar precursors' binding differ by over 2 eV. The precursor's carbon has no sink in the model's main runs, so any that stays shuts the face, and limits the growth by assumption. A lack of deposition by the precursor alone, or a window's upper end, is therefore no sign that it's stable. In the other limit, if its carbon can also become graphite with no barrier, which may be too easy, the precursor alone first goes on depositing at 350 °C in rev-vdW-DF2. Only bare C atoms and chains become graphite, so any other fragments can jam the face, and delay that by over 100 K. RhO2 leaves as fast as its vapour pressure in the model allows at 375 to 650 °C in RPBE. That rate is an upper bound, and the pressure can be several powers of ten off, so any etching, onset or end of growth there is unsure. At 200 °C in optB88-vdW the cycles don't settle, but swing, and their mean is given. Such swings need the model's uniform layer, and may not be real. Near or below the simulated amounts of O*, DFT's layers rebuild the face or react, so their saturation is unsure, and a real face may go on reacting.", "rev-vdW-DF2": 275.0, "r²SCAN+rVV10": 275.0, "optB88-vdW": 275.0, "RPBE": 325.0}], "agreement": {"margin": 25.0, "all methods but RPBE": {"on_each_member's_sign": {"agree": 7, "disagree": 0, "too_close_to_tell": 3}, "on_each_pair's_order": {"agree": 32, "disagree": 0, "too_close_to_tell": 13}}, "all methods": {"on_each_member's_sign": {"agree": 7, "disagree": 0, "too_close_to_tell": 3}, "on_each_pair's_order": {"agree": 29, "disagree": 2, "too_close_to_tell": 14}}, "r²SCAN+rVV10 against rev-vdW-DF2": {"on_each_member's_sign": {"agree": 7, "disagree": 0, "too_close_to_tell": 3}, "on_each_pair's_order": {"agree": 34, "disagree": 0, "too_close_to_tell": 11}, "mean_difference": 0.0, "mean_absolute_difference_as_percent_of_the_mean_size": 10.2, "mean_absolute_difference_in_changes_between_members_as_percent_of_their_mean_size": 19.4}, "optB88-vdW against rev-vdW-DF2": {"on_each_member's_sign": {"agree": 8, "disagree": 0, "too_close_to_tell": 2}, "on_each_pair's_order": {"agree": 35, "disagree": 0, "too_close_to_tell": 10}, "mean_difference": 5.0, "mean_absolute_difference_as_percent_of_the_mean_size": 6.8, "mean_absolute_difference_in_changes_between_members_as_percent_of_their_mean_size": 14.3}, "RPBE against rev-vdW-DF2": {"on_each_member's_sign": {"agree": 8, "disagree": 0, "too_close_to_tell": 2}, "on_each_pair's_order": {"agree": 34, "disagree": 2, "too_close_to_tell": 9}, "mean_difference": 15.0, "mean_absolute_difference_as_percent_of_the_mean_size": 27.1, "mean_absolute_difference_in_changes_between_members_as_percent_of_their_mean_size": 48.1}}}]}